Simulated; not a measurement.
{"series": "Diffusion of Zr in place of Hf, with one Hf vacancy, at charge -4, along grain boundaries of HfO2 (monoclinic)", "what_changes": "the boundary", "about": "These values are gathered from the members' own records, and the series may have further members that aren't given here. A pair of members is compared in the methods that have both. The methods disagree on it if two put it in opposite orders, each by more than any stated margin, and it's otherwise too close to tell if one is within that margin. Signs are counted likewise. A percentage is null where the mean size is within the margin. Agreement between methods doesn't show that they're right.", "quantities": [{"quantity": "migration barrier in the easiest direction, in eV", "methods_and_checks": ["r²SCAN forms and saddles in the DFT code, from a learned potential's search, with the other methods as single points on those structures, scaled to their own lattices. They're at 0 K, with one defect in a small periodic cell. Each migration barrier counts from the lowest state in its own cell, so a boundary that binds the mover can have a higher one than the crystal and still carry more. A migration barrier leaves out the cost of forming the defect. A charged cell has no correction for its images. No antisites were sought. DD-PBE0 is a dielectric-dependent hybrid, whose share of exact exchange, 0.22, is one over r²SCAN's electronic permittivity of the host. This sort missed its lab check, of migration barriers in oxides. The mean error of r²SCAN was 2.69 eV for 6 measured activation energies, none in HfO₂ (75% of their size, with all of ours too low). Differences between movers in one oxide were off by 2.33 eV, or 166% of their measured size. A measured one can include the cost of forming the defect, which a migration barrier doesn't."], "members": [{"member": "(100) twin boundary", "r²SCAN": 2.81, "HSE06": 2.92, "DD-PBE0": 2.9, "PBEsol": 2.7}, {"member": "(001) twin boundary", "r²SCAN": 3.31, "HSE06": 3.28, "DD-PBE0": 3.26, "PBEsol": 3.19}, {"member": "(101) twin boundary", "r²SCAN": 3.01, "HSE06": 2.98, "DD-PBE0": 2.95, "PBEsol": 2.92}, {"member": "(011) twin boundary", "note": "For Zr in place of Hf, with one Hf vacancy, at the boundary: the two grains differ in potential, which draws its charge to one side, and which a real boundary's space charge would partly screen.", "r²SCAN": 3.64, "HSE06": 3.63, "DD-PBE0": 3.6, "PBEsol": 3.44}], "agreement": {"margin": 0.05, "all methods": {"on_each_member's_sign": {"agree": 4, "disagree": 0}, "on_each_pair's_order": {"agree": 5, "disagree": 0, "too_close_to_tell": 1}}, "HSE06 against r²SCAN": {"on_each_member's_sign": {"agree": 4, "disagree": 0}, "on_each_pair's_order": {"agree": 6, "disagree": 0}, "mean_difference": 0.01, "mean_absolute_difference_as_percent_of_the_mean_size": 1.4, "mean_absolute_difference_in_changes_between_members_as_percent_of_their_mean_size": 15.8}, "DD-PBE0 against r²SCAN": {"on_each_member's_sign": {"agree": 4, "disagree": 0}, "on_each_pair's_order": {"agree": 5, "disagree": 0, "too_close_to_tell": 1}, "mean_difference": -0.015, "mean_absolute_difference_as_percent_of_the_mean_size": 1.9, "mean_absolute_difference_in_changes_between_members_as_percent_of_their_mean_size": 16.5}, "PBEsol against r²SCAN": {"on_each_member's_sign": {"agree": 4, "disagree": 0}, "on_each_pair's_order": {"agree": 6, "disagree": 0}, "mean_difference": -0.13, "mean_absolute_difference_as_percent_of_the_mean_size": 4.1, "mean_absolute_difference_in_changes_between_members_as_percent_of_their_mean_size": 12.2}}}, {"quantity": "migration barrier in the easiest direction less the perfect crystal's, in eV", "methods_and_checks": ["r²SCAN forms and saddles in the DFT code, from a learned potential's search, with the other methods as single points on those structures, scaled to their own lattices. They're at 0 K, with one defect in a small periodic cell. Each migration barrier counts from the lowest state in its own cell, so a boundary that binds the mover can have a higher one than the crystal and still carry more. A migration barrier leaves out the cost of forming the defect. A charged cell has no correction for its images. No antisites were sought. DD-PBE0 is a dielectric-dependent hybrid, whose share of exact exchange, 0.22, is one over r²SCAN's electronic permittivity of the host. This sort missed its lab check, of migration barriers in oxides. The mean error of r²SCAN was 2.69 eV for 6 measured activation energies, none in HfO₂ (75% of their size, with all of ours too low). Differences between movers in one oxide were off by 2.33 eV, or 166% of their measured size. A measured one can include the cost of forming the defect, which a migration barrier doesn't."], "members": [{"member": "(100) twin boundary", "r²SCAN": -0.01, "HSE06": -0.01, "DD-PBE0": -0.01, "PBEsol": 0.01}, {"member": "(001) twin boundary", "r²SCAN": 0.49, "HSE06": 0.36, "DD-PBE0": 0.36, "PBEsol": 0.49}, {"member": "(101) twin boundary", "r²SCAN": 0.19, "HSE06": 0.05, "DD-PBE0": 0.05, "PBEsol": 0.22}, {"member": "(011) twin boundary", "note": "For Zr in place of Hf, with one Hf vacancy, at the boundary: the two grains differ in potential, which draws its charge to one side, and which a real boundary's space charge would partly screen.", "r²SCAN": 0.82, "HSE06": 0.7, "DD-PBE0": 0.7, "PBEsol": 0.74}], "agreement": {"margin": 0.05, "all methods": {"on_each_member's_sign": {"agree": 2, "disagree": 0, "too_close_to_tell": 2}, "on_each_pair's_order": {"agree": 6, "disagree": 0}}, "HSE06 against r²SCAN": {"on_each_member's_sign": {"agree": 2, "disagree": 0, "too_close_to_tell": 2}, "on_each_pair's_order": {"agree": 6, "disagree": 0}, "mean_difference": -0.0975, "mean_absolute_difference_as_percent_of_the_mean_size": 25.8, "mean_absolute_difference_in_changes_between_members_as_percent_of_their_mean_size": 15.4}, "DD-PBE0 against r²SCAN": {"on_each_member's_sign": {"agree": 2, "disagree": 0, "too_close_to_tell": 2}, "on_each_pair's_order": {"agree": 6, "disagree": 0}, "mean_difference": -0.0975, "mean_absolute_difference_as_percent_of_the_mean_size": 25.8, "mean_absolute_difference_in_changes_between_members_as_percent_of_their_mean_size": 15.4}, "PBEsol against r²SCAN": {"on_each_member's_sign": {"agree": 3, "disagree": 0, "too_close_to_tell": 1}, "on_each_pair's_order": {"agree": 6, "disagree": 0}, "mean_difference": -0.0075, "mean_absolute_difference_as_percent_of_the_mean_size": 8.6, "mean_absolute_difference_in_changes_between_members_as_percent_of_their_mean_size": 12.5}}}]}